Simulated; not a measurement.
{"formula": "Ra2NCl", "space_group": "R-3m", "property": "Bader charges", "method": {"name": "r²SCAN+rVV10, with Bader's analysis of the density", "program": "our DFT code", "known_error": "In our tests on over 100 crystals, our DFT code's and VASP's mean charges of an element differed by 0.01 e in the median, and by about 0.3 e at most, in perchlorates, where our DFT code's match a calculation with all the electrons."}, "notes": ["A Bader charge is not an oxidation state: in a salt it's usually smaller, and in an alloy it also counts how the atoms share the space.", "Our own script averages the atoms' charges, and gives any maximum of the density on a bond between two like atoms of a non-metal or metalloid to those atoms.", "The values leave out spin–orbit coupling.", "The remaining notes are on the crystal's structure and ground state.", "Nearly all the compounds of Ra from which the hull is built are copies of like elements' compounds, so a missing competing phase is likelier than usual.", "The gap in r²SCAN+rVV10 is typically 20 to 30% too narrow, by our tests."], "structure": {"cell": {"a": 4.188, "c": 23.66}, "sites": [["Ra", "6c", 0, 0, 0.2685], ["N", "3a", 0, 0, 0], ["Cl", "3b", 0, 0, 0.5]], "relaxed_in": "r²SCAN+rVV10", "starting_structure": "a guess, made by putting other elements into another crystal's structure, with its cell estimated from like compounds, by learned potentials and a fit to DFT's volumes"}, "values": {"mean_charges_e": {"Ra": 1.39, "N": -1.92, "Cl": -0.87}, "mean_basin_volumes_Å3": {"Ra": 31.8, "N": 21.9, "Cl": 34.4}}, "ground_state": {"method": "r²SCAN+rVV10", "program": "our DFT code", "energy_above_hull_meV_per_atom": 0, "magnetic_order": "none"}, "run_times": {"this_property": ["Our DFT code, r²SCAN+rVV10 single point with Bader charges (4 atoms, 392 k-points): 29 s on 4 vCPUs (Intel Xeon)."]}}